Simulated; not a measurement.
{"series": "Tensile strength of the Σ5 (210)[001] symmetric tilt boundary of Cu (fcc) with guests, at 7.0 atoms per nm²", "what_changes": "the guest", "about": "These values are gathered from the members' own records, and the series may have further members that aren't given here. A pair of members is compared in the methods that have both. The methods disagree on it if two put it in opposite orders, each by more than any stated margin, and it's otherwise too close to tell if one is within that margin. Signs are counted likewise. A percentage is null where the mean size is within the margin. Agreement between methods doesn't show that they're right.", "quantities": [{"quantity": "the ideal tensile strength, in GPa"}, {"quantity": "its change from that of the clean boundary, in per cent", "methods_and_checks": ["Plane-wave PAW DFT in VASP 6.6.1 (our patched build, which its runs name), at 0 K, without vibrations or spin–orbit coupling. A periodic bicrystal is stretched along its boundaries' normal, with its width held at the bulk's and no shear strain, and its atoms are relaxed at each step. The strength is the highest normal stress on that path. r²SCAN, PBEsol and RPBE each have a path of their own, on their own lattice and with their own random shaking. The cell is too small for a crack or a dislocation to start locally, so this is an ideal strength, far above a real one. In our tests, other shaking and a finer k-mesh changed 15 strengths of six boundaries by a median 2%, but one by over 10% (Cu with Bi), and moved Cu's stresses before the peak by up to 9% of its strength, and Al's by about 5%. Merely rerunning an Ir boundary that rearranges changed its strength by up to 12%. Doubling the cell's narrow side lowered the strength of Mo's Σ5 (310) by 11%, and made the Σ3 (111) of Mo and W give way sooner too, but didn't change that of NiAl's Σ5 (310). A second code, our DFT code, with the unstretched cell's height and shear relaxed, gave seven r²SCAN strengths from 5% lower to 0.5% higher. This sort passed its lab check, of the sign of a guest's effect in metals, but with no margin. By the median of two or three boundaries, r²SCAN had the right sign for 36 of 37 pairs of guest and metal that mechanical tests find embrittled, and for 4 of 6 that they find strengthened. Three of those six changes are within 2% of zero, and it wrongly has Th weaken Ir by about 30%. Two more pairs had too few values. Most of the measurements are loose, and the strengths' sizes are unchecked."], "members": [{"member": "H as an interstitial", "r²SCAN": -26.9, "RPBE": -23.5}, {"member": "B as an interstitial", "r²SCAN": 12.9, "RPBE": 10.8}, {"member": "C as an interstitial", "r²SCAN": 6.0, "RPBE": -10.7}, {"member": "N as an interstitial", "note": "In r²SCAN, PBEsol and RPBE, the boundary with N gave way in part before its highest stress, so that is a rearranged structure's, and may depend much on the steps and the shaking.", "r²SCAN": -12.6, "RPBE": -17.1}, {"member": "O as an interstitial", "note": "In r²SCAN, PBEsol and RPBE, the boundary with O has a step that didn't converge, so its highest stress is less sure. In r²SCAN, PBEsol and RPBE, the boundary with O gave way in part before its highest stress, so that is a rearranged structure's, and may depend much on the steps and the shaking.", "r²SCAN": -21.3, "RPBE": -28.4}, {"member": "F in place of Cu", "note": "In r²SCAN, PBEsol and RPBE, the boundary with F had parted by its highest stress, with no bond left between the grains' own atoms, so that stress is what the guest's own bonds bear across the gap, and not what the intact boundary bore. In PBEsol, the boundary with F has a step that didn't converge, so its highest stress is less sure.", "r²SCAN": -6.6, "RPBE": -9.9}, {"member": "Mg in place of Cu", "r²SCAN": -31.5, "RPBE": -26.8}, {"member": "Al in place of Cu", "r²SCAN": 1.7, "RPBE": 0.5}, {"member": "Si in place of Cu", "note": "In RPBE, the boundary with Si gave way in part before its highest stress, so that is a rearranged structure's, and may depend much on the steps and the shaking.", "r²SCAN": -9.4, "RPBE": -8.1}, {"member": "P in place of Cu", "r²SCAN": -29.6, "RPBE": -19.5}, {"member": "S in place of Cu", "note": "In r²SCAN, PBEsol and RPBE, the boundary with S has a step that didn't converge, so its highest stress is less sure. In r²SCAN, PBEsol and RPBE, the boundary with S had parted by its highest stress, with no bond left between the grains' own atoms, so that stress is what the guest's own bonds bear across the gap, and not what the intact boundary bore.", "r²SCAN": -28.8, "RPBE": -32.9}, {"member": "Cl in place of Cu", "note": "In r²SCAN, PBEsol and RPBE, the boundary with Cl had parted by its highest stress, with no bond left between the grains' own atoms, so that stress is what the guest's own bonds bear across the gap, and not what the intact boundary bore.", "r²SCAN": -48.3, "RPBE": -28.0}, {"member": "Sc in place of Cu", "note": "At its highest point in PBEsol the fixed cell also bears a shear stress, of up to 11% of its strength, so grains that were free to slide might give another value. In r²SCAN and RPBE, the boundary with Sc had parted by its highest stress, with no bond left between the grains' own atoms, so that stress is what the guest's own bonds bear across the gap, and not what the intact boundary bore.", "r²SCAN": -32.0, "RPBE": -28.5}, {"member": "Ti in place of Cu", "note": "At its highest point in PBEsol and RPBE the fixed cell also bears a shear stress, of up to 8% of its strength, so grains that were free to slide might give another value. In PBEsol and RPBE, the boundary with Ti left its starting form before its highest stress, as neighbours slid by over 1 Å, so that is a rearranged structure's.", "r²SCAN": -2.7, "RPBE": -10.9}, {"member": "Mn in place of Cu", "r²SCAN": -5.0, "RPBE": 1.6}, {"member": "Co in place of Cu", "note": "In our wider cell the boundary hardly binds this guest, if at all, so it's unlikely to reach this coverage.", "r²SCAN": -5.0, "RPBE": -10.9}, {"member": "Ni in place of Cu", "note": "In our wider cell the boundary hardly binds this guest, if at all, so it's unlikely to reach this coverage.", "r²SCAN": -0.8, "RPBE": -2.8}, {"member": "Zn in place of Cu", "r²SCAN": -4.0, "RPBE": -8.7}, {"member": "Ge in place of Cu", "note": "In PBEsol, the boundary with Ge left its starting form before its highest stress, as neighbours slid by over 1 Å, so that is a rearranged structure's.", "r²SCAN": -27.9, "RPBE": -27.2}, {"member": "Se in place of Cu", "note": "In r²SCAN, PBEsol and RPBE, the boundary with Se had parted by its highest stress, with no bond left between the grains' own atoms, so that stress is what the guest's own bonds bear across the gap, and not what the intact boundary bore. In PBEsol and RPBE, the boundary with Se has a step that didn't converge, so its highest stress is less sure.", "r²SCAN": -24.4, "RPBE": -57.7}, {"member": "Mo in place of Cu", "r²SCAN": 10.1, "RPBE": 12.7}, {"member": "Ru in place of Cu", "r²SCAN": 16.2, "RPBE": 14.9}, {"member": "Ag in place of Cu", "r²SCAN": -18.3, "RPBE": -23.7}, {"member": "Sb in place of Cu", "r²SCAN": -28.6, "RPBE": -24.8}, {"member": "Te in place of Cu", "note": "In r²SCAN, the boundary with Te had parted by its highest stress, with no bond left between the grains' own atoms, so that stress is what the guest's own bonds bear across the gap, and not what the intact boundary bore.", "r²SCAN": -51.1, "RPBE": -48.5}, {"member": "Ta in place of Cu", "r²SCAN": 14.7, "RPBE": 11.3}, {"member": "W in place of Cu", "r²SCAN": 15.2, "RPBE": 12.1}, {"member": "Au in place of Cu", "r²SCAN": 0.5, "RPBE": -1.4}, {"member": "Pb in place of Cu", "r²SCAN": -52.3, "RPBE": -53.8}, {"member": "Bi in place of Cu", "r²SCAN": -44.7, "RPBE": -42.5}]}]}